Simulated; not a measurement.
{"material": "Fd-3m SrPd₂(111) on P6₃/mmc MoSe₂(0001)", "family": "metals on semiconductors and insulators", "design": {"substrate": "MoSe2", "film": "SrPd2", "fit": 1}, "method": "One abrupt interface between two stoichiometric slabs in vacuum, at 0 K, with the film strained to the substrate. Indices are on the axes of each space group's standard setting. Each crystal was relaxed beforehand in r²SCAN+rVV10 in VASP. The learned potential PET-MAD ranked its faces and endings, and with D3 chose the arrangement, and but for magnetic metals and some other magnets set the film's thinning and inner displacements and each slab's far face, which DFT holds as they are. r²SCAN+rVV10 in our DFT code (PAW, 480 eV, dipole correction) relaxed up to 6 Å on each side of the interface, and the same atoms of each slab alone, for up to three pairs of endings. The values are those of the pair with the highest work of separation less the cost of its two cuts, which is the potential's less what the bare slabs gain in DFT. Band edges are those of the unstrained bulk crystals in HSE06, plus any spin–orbit shift from r²SCAN in VASP, lined up by the atoms' potentials in each slab's middle, and followed to the interface along any field there.", "check_against_measurements": {"summary": "The barriers were compared with published measurements on 249 pairs, whatever face was measured and with a pair's two barriers related by its measured gap, and were 0.45 eV off for electrons and 0.53 for holes (root mean square), with the largest misses on wide gaps. Their differences between two substrates under one metal beat predicting none, though for electrons only narrowly without the gaps of over 5 eV, but those between two metals on one substrate didn't: they were 0.44 eV off against 0.38, though 70% of those measured at 0.2 eV or more had the right sign. The works were compared with those of 62 pairs, mostly from liquid drops on ceramics or glass and then raised by 28% (the median by which the solid metals' calculated surface energies exceed their liquids' measured surface tensions), and were 0.76 J/m² too high on average, most of all on nitrides, SiC and diamond, and their differences were worse than predicting none (1.04 against 0.54 J/m²). The dipole is unchecked. Where two metals' barriers were calculated to differ by 0.65 eV or more, the measured difference was typically a third of that, so a ranking of metals is the calculation's, and may not hold in real contacts. The 25 electron barriers that were calculated at 0.6 eV or less, with 1.5 eV or more for holes, were 0.5 eV too low on average. About a fifth of the library was added after this comparison: most of its magnets, ordered alloys and semimetals, every crystal of over 24 atoms, and those with Pr, Nd or a noble gas. Eleven electron barriers with those metals, seven of them Cr's, were then 0.77 eV off, or 0.43 without Cr on BN, which was 2.2 eV too low. Three more were stopped unfinished.", "properties": {"electron barrier": {"bar": "missed, with an error in a change of substrate of 0.63 eV, against a bar of 0.40 and 1.31 for predicting no change", "least_change_taken_as_resolved": "0.65 eV"}, "hole barrier": {"bar": "missed, with an error in a change of substrate of 0.80 eV, against a bar of 0.40 and 1.71 for predicting no change", "least_change_taken_as_resolved": "0.8 eV"}}, "failed": {"a barrier's change between two metals on one substrate": "an error of 0.44 eV, against a bar of 0.40 and 0.38 for predicting no change", "work of separation": "an error in a change of 1.04 J/m², against a bar of 0.45 and 0.54 for predicting no change"}}, "known_limit": "Against measurements of liquid metals on crystals with a gap, this method's works of separation did worse than predicting no change. They are those of ideal, clean faces, and can be many times the measured ones, above all on diamond, SiC and nitrides.", "warnings": ["Nothing tests whether the two crystals would react, or whether this interface could be grown. Other faces, endings or oxygen contents can give very different values."], "substrate": {"formula": "MoSe2", "space_group": "P6_3/mmc", "lattice_lengths_A": [3.31, 3.31, 13.126], "face": "(0001)", "cells_in_the_ending": 1, "outer_planes_before_relaxing": "Se, Mo at 1.7 Å", "hse06_gap_eV": 1.4, "r2scan_rvv10_gap_without_spin_orbit_coupling_eV": 1.0, "spin_orbit_coupling_included": true, "bare_ionisation_energy_eV": 5.4, "bare_electron_affinity_eV": 4.0}, "film": {"formula": "SrPd2", "space_group": "Fd-3m", "lattice_lengths_A": [7.834, 7.834, 7.834], "face": "(111)", "cells_in_the_ending": 1, "outer_planes_before_relaxing": "Pd, Sr at 0.6 Å, Pd₃ at 2.3 Å", "note": "The lattice lengths are the unstrained crystal's, and the bare levels the strained film's.", "bare_work_function_eV": 2.82}, "fit": "1 cell of SrPd₂(111) on 3 of MoSe₂(0001), with [1-10] along [1-100], in 28.5 Å² and 54 atoms; the film is strained by +3.5% and +3.5% in the plane and −2.8% along its normal", "values": {"electron_barrier_eV": 0.35, "hole_barrier_eV": 1.05, "work_of_separation_J_per_m2": 1.12, "shortest_distance_across_A": 2.72, "interface_dipole_eV": -1.52}, "standard_errors": {}, "definitions": {"electron_barrier_eV": "The substrate's conduction edge less the Fermi level.", "hole_barrier_eV": "The Fermi level less the substrate's valence edge.", "work_of_separation_J_per_m2": "The energy to part the interface into two relaxed slabs, with the film still strained.", "shortest_distance_across_A": "The shortest distance between an atom of the substrate and one of the film.", "interface_dipole_eV": "How far joining raises the film's levels against the substrate's, from where a common vacuum level puts them."}, "search": ["the learned potential PET-MAD, with D3's dispersion, relaxed 32 placings of 2 pairs of endings, and has a work of separation of 1.29 J/m² for this one", "MoSe₂ ends, before relaxing and in one cell of its face, in Se, Mo at 1.7 Å", "SrPd₂ ends, before relaxing and in one cell of its face, in Pd, Sr at 0.6 Å, Pd₃ at 2.3 Å"], "other_endings": ["in the same DFT with SrPd₂ ending in Sr, Pd₃ at 1.7 Å, which ranks 0.35 J/m² behind: electron barrier 0.37 eV, hole barrier 1.04 eV, dipole −2.41 eV and work of separation 0.78 J/m² (its joined cell's furthest atom, of Se, moved 0.07 Å)"], "bonding": "shortest distance across 2.72 Å (Pd–Se, the film's atom first); contacts within 1.17 times their covalent radii and 0.7 Å of both atoms' shortest: Pd–Se 10.5 per nm² at 2.72 Å, Sr–Se 10.5 per nm² at 3.11 Å", "structure": {"cell_A": [[0.0, 5.733, 0.0], [-4.965, -2.867, 0.0], [0.0, 0.0, 50.4]], "symbols": "Se Mo Se Se Mo Se Se Mo Se Se Mo Se Se Mo Se Se Mo Se Se Mo Se Se Mo Se Se Mo Se Se Mo Se Se Mo Se Se Mo Se Sr Pd Pd Pd Sr Pd Sr Pd Pd Pd Sr Pd Sr Pd Pd Pd Sr Pd", "substrate_atoms": 36, "positions_from_the_learned_potential_A": [[-1.65, 0.96, 6.52], [-3.31, 1.91, 8.17], [-1.65, 0.95, 9.82], [-3.31, 1.91, 13.1], [-1.66, 0.96, 14.76], [-3.31, 1.91, 16.42], [-1.66, 0.96, 19.67], [-3.31, 1.91, 21.33], [-1.66, 0.96, 22.99], [-3.31, 1.91, 26.17], [-1.66, 0.96, 27.82], [-3.31, 1.88, 29.49], [-3.31, 3.82, 6.52], [-4.96, -0.96, 8.17], [-3.31, 3.82, 9.82], [0.0, 1.91, 13.1], [-3.31, -1.91, 14.76], [0.0, 1.91, 16.42], [-3.31, -1.91, 19.67], [0.0, 1.91, 21.33], [-3.31, -1.91, 22.99], [-4.96, -0.95, 26.17], [-3.31, -1.91, 27.84], [-0.03, 1.93, 29.49], [-4.96, 0.96, 6.52], [-1.65, 4.78, 8.17], [-4.96, 0.95, 9.82], [-1.66, 4.78, 13.1], [0.0, 3.82, 14.76], [-1.66, 4.78, 16.42], [0.0, 3.82, 19.67], [-1.66, 4.78, 21.33], [0.0, 3.82, 22.99], [-1.65, 4.77, 26.17], [-4.96, 0.96, 27.83], [-1.62, 4.79, 29.49], [-4.96, 0.97, 43.88], [-2.47, 2.38, 42.33], [-0.02, 0.96, 42.33], [-2.47, -0.46, 42.33], [-0.0, 3.82, 40.59], [-3.31, -1.91, 40.16], [-1.66, 0.96, 39.64], [-4.14, -0.48, 37.96], [-1.66, 3.82, 37.96], [-4.14, 2.39, 37.96], [-1.66, 0.95, 36.26], [-0.0, 3.82, 35.79], [-3.32, -1.91, 35.26], [-0.82, 5.25, 33.63], [-3.31, 0.94, 33.63], [-0.84, 2.39, 33.63], [-3.3, 3.82, 31.9], [-1.65, 0.95, 31.49]], "relaxed_positions_A": [[-1.65, 0.96, 6.52], [-3.31, 1.91, 8.17], [-1.65, 0.95, 9.82], [-3.31, 1.91, 13.1], [-1.66, 0.96, 14.76], [-3.31, 1.91, 16.42], [-1.66, 0.96, 19.67], [-3.31, 1.91, 21.33], [-1.66, 0.96, 22.99], [-3.31, 1.92, 26.2], [-1.65, 0.96, 27.85], [-3.32, 1.88, 29.53], [-3.31, 3.82, 6.52], [-4.96, -0.96, 8.17], [-3.31, 3.82, 9.82], [0.0, 1.91, 13.1], [-3.31, -1.91, 14.76], [0.0, 1.91, 16.42], [-3.31, -1.91, 19.67], [0.0, 1.91, 21.33], [-3.31, -1.91, 22.99], [-4.96, -0.96, 26.2], [-3.31, -1.91, 27.86], [-0.02, 1.93, 29.53], [-4.96, 0.96, 6.52], [-1.65, 4.78, 8.17], [-4.96, 0.95, 9.82], [-1.66, 4.78, 13.1], [0.0, 3.82, 14.76], [-1.66, 4.78, 16.42], [0.0, 3.82, 19.67], [-1.66, 4.78, 21.33], [0.0, 3.82, 22.99], [-1.66, 4.77, 26.2], [-4.96, 0.96, 27.84], [-1.62, 4.79, 29.53], [-4.96, 0.97, 43.93], [-2.47, 2.38, 42.38], [-0.02, 0.97, 42.38], [-2.47, -0.45, 42.38], [-0.0, 3.83, 40.64], [-3.31, -1.91, 40.2], [-1.66, 0.96, 39.69], [-4.14, -0.47, 38.01], [-1.66, 3.83, 38.01], [-4.14, 2.39, 38.01], [-1.66, 0.96, 36.28], [-0.0, 3.82, 35.83], [-3.31, -1.91, 35.3], [-0.81, 5.24, 33.63], [-3.33, 0.95, 33.63], [-0.83, 2.41, 33.63], [-3.31, 3.82, 31.96], [-1.65, 0.95, 31.48]], "largest_force_eV_per_A": 0.017}, "run_times": ["structure search with the learned potential PET-MAD and D3 (54 atoms): 110 s on 16 vCPUs (AMD EPYC).", "r²SCAN+rVV10 potentials and edges of a bulk crystal in our DFT code (6 atoms): 5 s on 16 vCPUs (AMD EPYC).", "HSE06 band edges of a bulk crystal in our DFT code (6 atoms): 9 s on 16 vCPUs (AMD EPYC).", "r²SCAN+rVV10 relaxation of a slab in our DFT code, 3 runs (18 to 54 atoms): 51 to 858 s each on 16 vCPUs (AMD EPYC, Intel Xeon).", "r²SCAN+rVV10 single point of a slab in our DFT code, 3 runs (18 to 54 atoms): 80 to 1,090 s each on 16 vCPUs (AMD EPYC, Intel Xeon).", "r²SCAN+rVV10 relaxation of a slab in our DFT code, 2 runs (36 to 54 atoms): 51 to 146 s each on 16 vCPUs (AMD EPYC).", "r²SCAN+rVV10 single point of a slab in our DFT code, 2 runs (36 to 54 atoms): 73 to 178 s each on 16 vCPUs (AMD EPYC)."]}